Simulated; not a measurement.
{"reaction": "Ti(N(CH3)2)3Cp + H → Ti(CH3NCH2)(N(CH3)2)2Cp + H2", "what": "Abstraction in the gas: H takes H from C.", "abbreviations": {"Cp": "cyclopentadienyl, C5H5"}, "about": "One reaction of two uncharged molecules in the gas. The first is a precursor for atomic layer or chemical vapour deposition, a fragment of one or the product of its earlier exchanges, and the other a co-reactant, etchant, by-product or radical that it may meet. Such reactions run where doses overlap, and are only analogues of those on a surface. The reaction was listed by rule, so the same pair may react faster in another way, and its molecules may never have been made. Each is taken as a monomer, though some, such as BH3 and many of Al's, dimerise. Formulas show which atoms are joined, and no multiple bonds.", "method": {"program": "PySCF 2.15.1, in Gaussian basis sets with density fitting. Elements beyond Kr have scalar-relativistic core potentials, and lighter ones no relativity.", "search": "The learned potential OrbMol-v2 searched each molecule's shapes, conformers and spins. It sought the path from random guesses with the bonds half made, and by drawing the free molecules together, and followed each saddle down on both sides. Isomers of one complex are taken to interconvert freely.", "structures": "The lowest few forms of each molecule and the lowest path's saddles were relaxed in ωB97X-D3(BJ), in def2-TZVP with def2-SVP on C and H. So were that path's intermediates, and the reactants' complex and the deepest one where the potential binds them by over 34 kJ/mol, in one whole spin. That functional also gave the harmonic vibrations (by finite differences), the dipoles, the Mayer bond orders and the Hirshfeld charges, whose free atoms are spherical, spin-restricted Hartree–Fock ones.", "energies": "Single points on those structures in def2-TZVPD, with no counterpoise correction. ωB97M-V is the main method, and each molecule has the spin that is lowest in it. Open shells are unrestricted, and so is a singlet saddle, pair's complex or molecule with a partly filled d shell, where ωB97X-D3(BJ) finds that lower. Those states were tested for stability only in that functional, from which the others start. The d⁰ molecules of Cr, Ru and Os were tested too, unless a doubt says otherwise, but are taken as open shells only where all four functionals prefer that by 8 kJ/mol or more, since exact exchange favours it. Other singlet molecules are restricted and untested. r²SCAN has no exact exchange, and usually puts barriers too low. Spin–orbit coupling is left out, but for the levels of free O, OH and halogen atoms, which are from separate first-order PBE0 runs in our DFT code.", "thermal_terms": "Ideal gases at 1 bar, of rigid rotors with unscaled harmonic vibrations, each in one conformer. The entropy of modes under about 100 cm⁻¹ is damped by Grimme's formula. All the methods share these terms.", "rates": "Transition-state theory from the free reactants over each saddle, with Eckart's tunnelling. That is in series with their meeting, as hard spheres 5 Å across, and with the products' parting, by detailed balance with such a meeting (or for a single product, with its falling apart at kT/h). They're forward rates, in the limit of high pressure, with any complex in a steady state. An error of 10 kJ/mol changes one eightfold at 300 °C. The shared entropies' error can be tenfold too, and isn't in the spread."}, "known_errors": ["Against measurements on small molecules, ωB97M-V missed three of our five marks. Its reaction enthalpies are off by 7 kJ/mol on average (8%) in 27 cases with no transition metal, which passed, and by 20 (24%) in 14 with one, which missed. Its 16 rates of abstraction are off threefold on average, which passed. Its 12 other rates are off twentyfold, and their changes between like cases by 106%, which missed. The worst are its only two of transition metals: Ti(NMe2)4 with NH3 is ten million times too slow, for no known reason, and Fe(CO)4 with H2, which changes spin, 20,000 times too fast. Its 20 activation energies are off by 7 kJ/mol (42%), which missed. In that order CCSD(T), which lacks that Ti case, is off by 6%, 16%, elevenfold, eightfold and 21%. Four more cases have no calculated rate. Nearly all the rates are of silanes and germanes, and none is of Mo, W, Ru, Rh or Ir, nor of an exchange between centres, a silylation, an addition to an oxo or a transfer of O.", "In 47 random cases with a rate, most of them small, a separate search from other random starts gave one over ten times higher in 1 (2%), by 300,000 times, and over ten times lower in 2.", "DFT refines only the potential's lowest saddle for a stage, unless that fails. "], "molecules": {"Ti(N(CH3)2)3Cp": {"spin": "singlet", "reacting_bonds": ["C–H 1.11 Å, order 0.95"], "dipole_D": 0.39, "symmetry_number": 1}, "H": {"spin": "doublet", "dipole_D": 0.0, "symmetry_number": 1}, "Ti(CH3NCH2)(N(CH3)2)2Cp": {"spin": "doublet", "dipole_D": 4.36, "symmetry_number": 1}, "H2": {"spin": "singlet", "reacting_bonds": ["H–H 0.76 Å, order 1.00"], "dipole_D": 0.0, "symmetry_number": 2}}, "reaction_enthalpy_at_298_K_kJ_mol": {"ωB97M-V": -112.3, "PW6B95-D3(BJ)": -102.7, "PBE0-D3(BJ)": -81.2, "r²SCAN-D4": -75.2, "range": "37.1 kJ/mol, 40% of their mean size", "signs": "agree"}, "of_which_zero_point_kJ_mol": -7.2, "reaction_entropy_at_298_K_J_mol_K": 23.1, "ωB97M-V_reaction_free_energy_at_1_bar_kJ_mol": {"100 °C": -120.8, "200 °C": -123.0, "300 °C": -125.2, "400 °C": -127.4}, "paths": [{"whole_spin": "doublet", "tries": 224, "path": "The lowest found. A lower one may exist.", "stages": [{"saddle_between": "the reactants' complex and the products' complex, by descents on the potential, whose saddle is like this one", "imaginary_mode_cm-1": "751i", "enthalpy_over_the_free_reactants_at_298_K_kJ_mol": {"ωB97M-V": 6.7, "PW6B95-D3(BJ)": -6.1, "PBE0-D3(BJ)": -8.1, "r²SCAN-D4": -24.6, "range": "31.3 kJ/mol, 275% of their mean size", "signs": "differ"}, "of_which_zero_point_kJ_mol": -3.7, "entropy_at_298_K_J_mol_K": -102.8, "parting": ["C–H 1.21 Å, order 0.71"], "forming": ["H–H 1.19 Å, order 0.23"], "charge_on_the_first_reactants_atoms_e": 0.06, "spin_on_them": 0.41, "structure_Å": "Ti 0.00 0.00 0.00; C -0.74 0.03 3.03; H -1.78 0.07 3.42; H -0.42 -1.02 3.07; H -0.11 0.61 3.73; N -0.67 0.56 1.69; C -1.14 1.94 1.67; H -2.17 2.01 2.07; H -0.49 2.60 2.28; H -1.15 2.34 0.64; C -2.89 0.24 -0.74; H -3.38 1.05 -1.31; H -3.47 -0.68 -0.89; H -2.94 0.50 0.33; N -1.51 0.07 -1.16; C -1.43 -0.32 -2.55; H -0.39 -0.42 -2.89; H -1.91 0.44 -3.20; H -1.95 -1.28 -2.74; C 2.17 1.99 0.20; H 2.13 1.57 1.22; H 3.13 1.68 -0.26; H 2.19 3.10 0.30; N 1.02 1.56 -0.56; C 0.97 2.11 -1.87; H 1.74 1.54 -2.60; H 1.29 3.16 -1.91; H -0.01 1.99 -2.34; C 1.40 -1.54 1.20; H 1.73 -1.29 2.21; C 0.21 -2.22 0.84; H -0.55 -2.60 1.53; C 0.16 -2.31 -0.57; H -0.64 -2.76 -1.15; C 1.30 -1.66 -1.09; H 1.55 -1.52 -2.14; C 2.08 -1.20 0.01; H 3.02 -0.65 -0.07; H 2.47 0.89 -3.27"}], "lowest_complexes_found": [{"what": "the reactants' complex", "enthalpy_over_the_free_reactants_at_298_K_kJ_mol": {"ωB97M-V": 1.2, "PW6B95-D3(BJ)": -0.9, "PBE0-D3(BJ)": -0.8, "r²SCAN-D4": -1.6, "range": "2.8 kJ/mol, of values near zero", "signs": "too near zero to tell"}, "entropy_at_298_K_J_mol_K": -70.0, "parting": ["C–H 1.11 Å, order 0.94"], "forming": ["H–H 2.97 Å, order 0.00"], "charge_on_the_first_reactants_atoms_e": -0.02, "spin_on_them": 0.03}]}], "rates": {"°C": [100, 200, 300, 400], "log10_rate_constant_cm3_per_molecule_and_s": {"ωB97M-V": [-12.6, -12.2, -12.0, -11.8], "PW6B95-D3(BJ)": [-10.9, -10.9, -10.9, -10.8], "PBE0-D3(BJ)": [-10.6, -10.7, -10.7, -10.7], "r²SCAN-D4": [-8.8, -9.1, -9.3, -9.4], "range": [3.8, 3.1, 2.7, 2.4]}, "ωB97M-V_log10_chance_per_collision": [-3.9, -3.6, -3.4, -3.2], "ωB97M-V_limited_at_300_°C_by": "a saddle", "ωB97M-V_tunnelling_factor_at_the_highest_saddle": [1.4, 1.2, 1.2, 1.1]}, "run_times": ["search over shapes, conformers and spins, with the learned potential OrbMol-v2, 2 runs (37 to 38 atoms): 267 to 296 s each on 16 vCPUs (AMD EPYC, Intel Xeon).", "ωB97X-D3(BJ) relaxations and vibrations, and single points in four functionals, in PySCF, 2 runs (37 to 38 atoms): 7,321 to 14,229 s each on 16 vCPUs (AMD EPYC, Intel Xeon).", "ωB97X-D3(BJ) relaxations and vibrations, and single points in four functionals, in PySCF, 2 runs (1 to 2 atoms): 3 to 8 s each on 4 vCPUs (AMD EPYC).", "search over shapes, conformers and spins, with the learned potential OrbMol-v2 (2 atoms): 12 s on 4 vCPUs (Intel Xeon).", "search for a reaction's path, with the learned potential OrbMol-v2, 2 runs (39 atoms): 2,052 to 3,408 s each on 16 vCPUs (AMD EPYC).", "ωB97X-D3(BJ) saddle search and vibrations, and single points in four functionals, in PySCF (39 atoms): 12,569 s on 16 vCPUs (AMD EPYC).", "ωB97X-D3(BJ) relaxation of a complex, its vibrations, and single points in four functionals, in PySCF (39 atoms): 13,655 s on 16 vCPUs (AMD EPYC)."]}